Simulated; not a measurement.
{"series": "Adsorption of compounds of Ta on bare bixbyite In₂O₃(111)", "what_changes": "the ligands", "about": "These values are gathered from the members' own records, and the series may have further members that aren't given here. A pair of members is compared in the methods that have both. The methods disagree on it if two put it in opposite orders, each by more than any stated margin, and it's otherwise too close to tell if one is within that margin. Signs are counted likewise. A percentage is null where the mean size is within the margin. Agreement between methods doesn't show that they're right.", "quantities": [{"quantity": "adsorption energy, in eV", "methods_and_checks": ["Plane-wave PAW DFT, with one adsorbate in a periodic slab's cell. A learned potential proposed the poses, r²SCAN+rVV10 relaxed the best, and the other functionals took its lowest structure, which they relaxed again on metals and left as it was elsewhere, so another form may be lower in them. Each value is for the lowest structure found in which the adsorbate stays whole, counted from the clean slab and the free adsorbate, and is negative for binding. A member that reacted in every start, or in effect in its lowest structure, is missing. Reactions weren't searched for and no barrier was calculated, so a member with no remark on a lower product may be only metastable too. Members can also differ in their cell, as each one's coverage shows, and unlike surfaces in their slab's thickness and in how fully they're ended."], "members": [{"member": "TaCl5", "note": "0.6 per nm²; Ta bonded to the surface's O at 1.93 Å, with 1 Ta–Cl bond much stretched; the search also met a lower product of a reaction, at -3.84 eV in r²SCAN+rVV10; its class is unchecked against measurements; its own record has a doubt", "r²SCAN+rVV10": -3.07, "rev-vdW-DF2": -2.52, "RPBE-D3": -2.43, "HSE06-D3": -3.29, "ωB97M-V": -3.29}, {"member": "Ta(NMe2)5", "note": "0.6 per nm²; Ta bonded to the surface's O at 2.02 Å, with 2 Ta–N bonds much stretched; its class is unchecked against measurements; its own record has a doubt", "r²SCAN+rVV10": -2.18, "rev-vdW-DF2": -1.46, "RPBE-D3": -1.31, "HSE06-D3": -2.24, "ωB97M-V": -2.39}, {"member": "Ta(NtBu)(NEt2)3", "note": "0.6 per nm²; Ta bonded to the surface's O at 2.31 Å; its class is unchecked against measurements", "r²SCAN+rVV10": -2.64, "rev-vdW-DF2": -1.84, "RPBE-D3": -1.74, "HSE06-D3": -2.67, "ωB97M-V": -2.81}], "agreement": {"margin": 0.05, "all methods": {"on_each_member's_sign": {"agree": 3, "disagree": 0}, "on_each_pair's_order": {"agree": 3, "disagree": 0}}, "rev-vdW-DF2 against r²SCAN+rVV10": {"on_each_member's_sign": {"agree": 3, "disagree": 0}, "on_each_pair's_order": {"agree": 3, "disagree": 0}, "mean_difference": 0.69, "mean_absolute_difference_as_percent_of_the_mean_size": 26.2, "mean_absolute_difference_in_changes_between_members_as_percent_of_their_mean_size": 28.1}, "RPBE-D3 against r²SCAN+rVV10": {"on_each_member's_sign": {"agree": 3, "disagree": 0}, "on_each_pair's_order": {"agree": 3, "disagree": 0}, "mean_difference": 0.803, "mean_absolute_difference_as_percent_of_the_mean_size": 30.5, "mean_absolute_difference_in_changes_between_members_as_percent_of_their_mean_size": 29.2}, "HSE06-D3 against r²SCAN+rVV10": {"on_each_member's_sign": {"agree": 3, "disagree": 0}, "on_each_pair's_order": {"agree": 3, "disagree": 0}, "mean_difference": -0.103, "mean_absolute_difference_as_percent_of_the_mean_size": 3.9, "mean_absolute_difference_in_changes_between_members_as_percent_of_their_mean_size": 21.3}, "ωB97M-V against r²SCAN+rVV10": {"on_each_member's_sign": {"agree": 3, "disagree": 0}, "on_each_pair's_order": {"agree": 3, "disagree": 0}, "mean_difference": -0.2, "mean_absolute_difference_as_percent_of_the_mean_size": 7.6, "mean_absolute_difference_in_changes_between_members_as_percent_of_their_mean_size": 5.6}}}]}